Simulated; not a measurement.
{"material": "amorphous Sb₁₈Ge₁₅As₅Se₆₂", "family": "chalcogenide glasses", "design": {"Ge": 15, "As": 5, "Sb": 18, "Si": 0, "Ga": 0, "chalcogens": {"Se": 100}}, "nominal_atomic_percent": {"Sb": 18, "Ge": 15, "As": 5, "Se": 62.0}, "method": "One small cell of this glass, which a learned potential quenched from the melt. r²SCAN-D3 in the DFT code relaxed the atoms without spin, in a cell whose volume the potential had set, and HSE06 was run on the result. A gap lies between a cell's highest filled and lowest empty levels at Γ. The gap without tail states leaves about four orbitals per hundred atoms out of each band. The formation energy is from the elements' crystals, with no correction. The quench is many orders of magnitude faster than any real melt's, and the glass has no hydrogen or pores, so a deposited film may be denser or lighter. This composition may crystallise or unmix when it is really melted. In tests r²SCAN-D3 lowered the potential's resting cells by 20 to 75 meV/atom, so the potential's structures are approximate.", "check_against_measurements": "None of these values has been checked against measurements.", "atoms_in_the_cell": {"As": 4, "Ge": 12, "Sb": 14, "Se": 49}, "shows_crystalline_order": false, "formation_energy_ev_per_atom": -0.172, "r2scan_gap_ev": 0.751, "r2scan_gap_without_tail_states_ev": 1.741, "hse06_gap_ev": 1.088, "hse06_gap_without_tail_states_ev": 2.223, "relaxation": {"converged": true, "steps": 21, "energy_change_ev": -2.057, "largest_force_left_ev_per_angstrom": 0.024}, "structure_from_the_learned_potential": {"cubic_cell_side_angstrom": 13.514, "positions_angstrom": {"As": [[12.734, 11.185, 0.948], [6.753, 2.332, 7.893], [1.426, 5.63, 8.446], [12.279, 7.562, 7.586]], "Ge": [[7.385, 12.86, 6.605], [12.456, 12.383, 8.014], [9.583, 11.944, 0.477], [8.587, 2.931, 5.254], [7.333, 3.532, 11.553], [9.576, 9.744, 2.903], [2.557, 12.229, 1.58], [5.691, 7.168, 4.261], [11.189, 3.399, 3.725], [10.21, 10.451, 7.154], [0.657, 3.394, 9.267], [4.46, 7.263, 7.586]], "Sb": [[3.176, 10.062, 8.909], [5.741, 4.529, 1.933], [11.137, 7.623, 10.988], [1.396, 13.268, 10.417], [4.077, 1.025, 4.162], [7.988, 0.349, 11.137], [12.309, 7.158, 3.445], [4.83, 11.033, 12.916], [2.355, 6.159, 2.237], [1.205, 3.278, 4.347], [1.261, 4.309, 12.79], [2.657, 7.647, 11.913], [4.908, 10.734, 5.177], [7.893, 6.976, 12.364]], "Se": [[5.791, 1.775, 11.306], [6.348, 3.478, 5.775], [5.143, 9.196, 3.143], [11.59, 10.473, 9.113], [11.328, 12.176, 5.931], [2.519, 2.011, 9.82], [12.83, 3.726, 11.21], [11.837, 0.755, 9.33], [9.319, 2.528, 10.725], [12.269, 4.823, 2.144], [7.962, 10.906, 7.849], [1.307, 12.419, 7.915], [11.351, 11.455, 12.485], [2.762, 12.165, 4.038], [2.573, 1.932, 6.061], [0.486, 6.795, 13.155], [11.099, 8.375, 1.508], [7.432, 6.115, 3.067], [2.62, 2.275, 2.387], [3.664, 5.016, 7.691], [2.777, 8.653, 6.624], [9.164, 2.256, 3.078], [4.96, 8.264, 9.715], [3.873, 12.261, 10.757], [4.573, 13.193, 0.812], [1.186, 9.012, 10.2], [8.07, 10.215, 0.951], [10.953, 12.042, 2.484], [10.253, 4.574, 5.597], [8.455, 0.468, 0.195], [3.006, 5.162, 11.079], [6.534, 7.48, 6.452], [1.162, 8.269, 3.148], [3.803, 5.656, 4.393], [10.175, 5.759, 12.479], [10.424, 8.298, 6.12], [7.764, 4.018, 0.342], [10.935, 6.098, 8.897], [0.524, 13.244, 0.864], [6.916, 12.323, 4.359], [6.826, 5.539, 10.452], [2.625, 10.126, 0.446], [12.704, 1.639, 4.218], [8.822, 8.769, 10.716], [12.649, 2.343, 7.765], [0.035, 5.801, 6.431], [5.464, 0.308, 7.627], [8.918, 1.234, 7.019], [4.528, 6.59, 0.78]]}}, "structure_relaxed_by_dft": {"cubic_cell_side_angstrom": 13.514, "positions_angstrom": {"As": [[12.55, 11.287, 1.38], [6.013, 2.457, 7.737], [1.344, 5.589, 8.589], [12.441, 7.65, 7.608]], "Ge": [[7.475, 12.95, 6.228], [12.582, 12.264, 7.993], [9.411, 11.759, 0.37], [8.538, 2.823, 5.129], [7.386, 3.618, 11.346], [9.377, 9.716, 3.061], [2.543, 12.267, 1.775], [5.766, 7.047, 4.319], [11.172, 3.53, 3.767], [10.27, 10.342, 7.066], [0.579, 3.373, 9.464], [4.344, 7.001, 7.601]], "Sb": [[3.23, 9.927, 8.74], [5.744, 4.595, 1.807], [11.215, 8.083, 11.261], [1.569, 13.143, 10.536], [4.14, 1.109, 4.485], [7.964, 0.397, 10.7], [12.377, 7.259, 3.654], [4.873, 11.434, 12.992], [2.334, 6.145, 2.268], [1.19, 3.261, 4.443], [1.269, 4.42, 12.917], [2.68, 7.703, 11.838], [5.12, 10.758, 5.005], [7.83, 7.06, 12.109]], "Se": [[5.835, 1.833, 11.1], [6.226, 3.346, 5.536], [5.32, 9.061, 3.121], [11.337, 10.644, 9.197], [11.751, 11.782, 5.831], [2.472, 1.971, 9.927], [12.852, 3.535, 11.473], [11.891, 0.649, 9.27], [9.385, 2.532, 10.643], [12.378, 4.981, 2.292], [7.972, 10.881, 7.331], [1.426, 12.242, 8.016], [11.499, 11.555, 12.721], [2.857, 12.025, 4.194], [2.35, 1.756, 6.196], [0.513, 6.903, 13.202], [11.069, 8.451, 1.813], [7.503, 6.043, 3.066], [2.75, 2.358, 2.572], [3.483, 4.78, 7.711], [2.761, 8.441, 6.601], [9.245, 2.467, 2.865], [4.886, 8.04, 9.707], [4.088, 12.319, 10.667], [4.328, 0.023, 0.901], [1.219, 9.102, 10.179], [8.099, 9.911, 0.899], [10.533, 12.211, 2.489], [10.188, 4.486, 5.712], [7.941, 13.513, 13.31], [2.961, 5.181, 11.095], [6.474, 7.265, 6.557], [1.252, 8.292, 3.192], [3.92, 5.564, 4.299], [10.164, 6.13, 12.598], [10.312, 8.083, 6.404], [7.76, 4.256, 0.094], [11.545, 6.329, 9.35], [0.444, 13.303, 1.433], [6.903, 12.413, 3.972], [7.125, 5.528, 10.045], [2.774, 10.258, 0.55], [12.638, 1.741, 4.199], [8.848, 8.974, 10.617], [12.487, 2.495, 7.938], [13.46, 5.699, 6.511], [5.401, 0.183, 7.252], [9.212, 0.975, 6.515], [4.47, 6.67, 0.799]]}}, "run_times": ["a learned potential's quench at 0.5 K/ps in LAMMPS, 4 melts to a run, 4 runs (400 atoms): 6,597 to 7,036 s each on 4 vCPUs (AMD EPYC).", "a learned potential's quench of 6 small cells in LAMMPS (79 atoms): 302 s on 4 vCPUs (AMD EPYC).", "r²SCAN-D3 relaxation, 6 runs (77 to 79 atoms): 158 to 520 s each on 16 vCPUs (AMD EPYC, Intel Xeon).", "r²SCAN-D3 single point, 6 runs (77 to 79 atoms): 11 to 20 s each on 16 vCPUs (AMD EPYC).", "HSE06 single point, 6 runs (77 to 79 atoms): 30 to 49 s each on 16 vCPUs (AMD EPYC)."]}